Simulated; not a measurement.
{"title": "Diffusion of Os through RhSi, as an interstitial", "series": ["Guests in RhSi, between the sites", "Os in silicides, between the sites"], "method": "Plane-wave PAW DFT in our DFT code, in a neutral periodic cell of the ideal crystal, of fixed size, at 0 K, with no zero-point energy or spin–orbit coupling. The learned potential PET-OMat-S 1.0 proposed starting structures, and gives none of the values. r²SCAN relaxed them with quicker settings: a 2×2×2 k-mesh, a smearing of 0.2 eV, coarser grids, larger cores for a host's late metals, and plane waves that fade out around 390 eV. r²SCAN's energies are single points at those structures, on a 6×6×5 mesh (interpolated from a coarser one) with that cutoff at 570 eV and a search for lower electronic and magnetic states, and are extrapolated from a smearing of 0.1 eV to none. PBEsol, RPBE and optB86b-vdW gave single points on the coarse mesh, with spin only where r²SCAN has moments and with those structures stretched to each one's own lattice, and take r²SCAN's correction for the mesh.", "search": "The potential found 26 forms and tried 97 paths between them. r²SCAN then made 29 relaxations, screened the saddles that could matter by single points, and made 18 climbing-image elastic bands, from bent starts. No saddle's vibrations were calculated. The search lets the guest push out a host atom that stays near, but adds no other defect to the ideal crystal. This is diffusion through the perfect lattice, while in a real film grain boundaries are often much faster.", "definitions": "The migration barrier is the highest saddle of the lowest path found on which the guest can travel without end, over the defect's lowest form. The highest saddle over the guest's own element is the solution energy plus the barrier. The guest comes from hexagonal close-packed Os. A relaxation volume is by how much the defect would swell the crystal at a fixed shape (which the bulk modulus also assumes), and directions are on the conventional cell's three axes.", "known_errors": "Interstitials' barriers in compounds haven't been checked against measurements. In tests, a final mesh 1.6 times as dense moved 9 barriers by 0.01 eV on average (0.4% of their size, and 0.03 eV at most), and 21 vacancies' formation energies by 0.03 eV on average (1.4% of their size, and 0.13 eV at most). Cells of twice the size moved 14 barriers by 0.09 eV on average (3.0% of their size, and 0.39 eV at most), and 12 vacancies' formation energies by 0.07 eV on average (2.3% of their size, and 0.29 eV at most). VASP in our DFT code's place moved 7 barriers by 0.01 eV on average (0.3% of their size, and 0.02 eV at most), and 4 vacancies' formation energies by 0.01 eV on average (0.3% of their size, and 0.02 eV at most). The search can miss a lower path or form. Of 53 routes that a test searched again, twice as hard and with other potentials, 4 ended with a saddle or a resting form over 0.1 eV lower, and 2 with one that much higher, by up to 23% of the barrier. ", "host": {"name": "RhSi", "structure": "MnP type", "space_group": "Pnma (62)", "r²SCAN lattice constants, Å": [5.545, 3.092, 6.376], "r²SCAN bulk modulus, GPa": 218, "supercell": "96 sites, at least 11.26 Å from their images", "formation energy, eV per atom": {"r²SCAN": -0.85, "PBEsol": -0.89, "RPBE": -0.79, "optB86b-vdW": -0.78}, "r²SCAN mean Bader charges, e": {"Rh": -0.81, "Si": 0.81}, "r²SCAN chemical potentials, in eV from the pure elements'": {"Rh-rich": {"Rh": 0.0, "Si": -1.69}, "Si-rich": {"Rh": -1.69, "Si": 0.0}}}, "values": {"migration barrier, eV": {"r²SCAN": 1.6, "PBEsol": 1.6, "RPBE": 1.5, "optB86b-vdW": 1.59}, "solution energy, eV": {"r²SCAN": 3.59, "PBEsol": 3.72, "RPBE": 3.35, "optB86b-vdW": 3.45}, "highest saddle over the guest's own element, eV": {"r²SCAN": 5.19, "PBEsol": 5.32, "RPBE": 4.85, "optB86b-vdW": 5.04}, "directions": "That barrier is for travel along [0 1 0] or any equivalent.", "migration barrier within the (0 0 1) plane or any equivalent, eV": {"r²SCAN": 2.48, "PBEsol": 2.72, "RPBE": 2.27, "optB86b-vdW": 2.36}, "migration barrier in all three dimensions, eV": {"r²SCAN": 2.54, "PBEsol": 2.7, "RPBE": 2.32, "optB86b-vdW": 2.37}, "with the guest never resting on a host atom's site": {"lowest such form over the lowest of all, eV": {"r²SCAN": 0.54, "PBEsol": 0.64, "RPBE": 0.43, "optB86b-vdW": 0.47}, "migration barrier from that form, eV": {"r²SCAN": 1.83, "PBEsol": 1.84, "RPBE": 1.74, "optB86b-vdW": 1.77}}, "agreement": "r²SCAN, PBEsol, RPBE and optB86b-vdW put the migration barrier from 1.50 to 1.60 eV, a spread of 6% of r²SCAN's value."}, "rates": {"about": "Each is log₁₀ of a rate in s⁻¹, as ν exp(−E/kT) with that functional's energy. ν is 2.8 THz, the frequency in a sine-shaped well of the limiting hop's r²SCAN height, length and mass. That leaves out the entropy and the number of equivalent hops, which can add two or more decades, and an error of 0.1 eV is 0.75 decades at 400 °C.", "one interstitial's passages over the highest saddle": {"100 °C": {"r²SCAN": -9.2, "PBEsol": -9.2, "RPBE": -7.8, "optB86b-vdW": -9.0}, "400 °C": {"r²SCAN": 0.5, "PBEsol": 0.4, "RPBE": 1.2, "optB86b-vdW": 0.6}, "800 °C": {"r²SCAN": 4.9, "PBEsol": 4.9, "RPBE": 5.4, "optB86b-vdW": 5.0}}}, "the lowest form, in r²SCAN": {"form": "The guest is on a site of Rh, 0.01 Å from its centre. An atom of Rh (2.6 Å from the guest) lies off the sites, 2.19 Å from an atom of Si.", "guest's nearest atoms' distances, Å": {"Si": [2.4, 2.4, 2.41, 2.46, 2.64, 2.65], "Rh": [2.62, 2.85, 2.86]}, "guest's Bader charge, e": -1.09, "guest's Bader volume, Å³": 18.8, "guest's moment, μB": 0.0, "relaxation volume, Å³": 20.5, "atoms around the guest (x y z from it, Å)": "Si 1.04 1.53 -1.52; Si 1.04 -1.53 -1.52; Si 1.68 0.00 1.72; Si -1.00 0.00 -2.25; Rh -1.72 0.00 1.98; Si -1.72 1.84 0.79; Si -1.72 -1.84 0.80; Rh -2.78 0.00 -0.62; Rh 2.80 0.00 -0.59; Rh 0.02 -3.14 -0.01; Rh 0.02 3.14 -0.01; Rh 0.05 -1.83 2.64; Rh 0.05 1.83 2.64"}, "the highest saddle, in r²SCAN": {"on a hop in which": "an atom of Si moves 1.77 Å and the guest moves 1.75 Å", "guest's nearest atoms' distances, Å": {"Si": [2.26, 2.3, 2.52, 2.64], "Rh": [2.53, 2.55, 2.71, 2.72]}, "guest's Bader charge, e": -1.05, "guest's Bader volume, Å³": 18.2, "guest's moment, μB": 0.0, "relaxation volume, Å³": 20.3, "atoms around the guest (x y z from it, Å)": "Si -2.08 0.84 -0.30; Si 0.46 -0.57 2.18; Si 0.19 2.48 0.43; Rh -0.85 -0.76 -2.26; Rh 2.02 -0.72 -1.38; Si -1.77 -1.94 -0.33; Rh 1.99 1.09 1.48; Rh -0.89 1.31 2.22; Rh -0.80 2.28 -1.84; Si 0.91 0.85 -2.87; Rh -0.88 -2.36 1.88; Rh 1.95 2.31 -1.23; Rh 1.90 -2.28 1.40"}, "path": {"about": "Energies here are r²SCAN's with the quicker settings, over form A, which is the lowest with the final ones. These hops can be repeated without end, and each round advances the guest by 3.09 Å along [0 1 0] on average.", "forms": {"A": {"energy, eV": 0.0, "form": "The guest is on a site of Rh, 0.01 Å from its centre. An atom of Rh (2.6 Å from the guest) lies off the sites, 2.19 Å from an atom of Si."}, "B": {"energy, eV": 0.51, "form": "The guest lies off the sites, 1.87 Å from the nearest."}, "C": {"energy, eV": 1.49, "form": "The guest is on a site of Si, 0.37 Å from its centre. An atom of Si lies off the sites, 2.27 Å from the guest."}}, "hops": [{"from": "B", "to": "C", "in which": "an atom of Si moves 1.77 Å and the guest moves 1.75 Å", "top, eV": 1.57}, {"from": "C", "to": "B", "in which": "an atom of Si moves 1.77 Å and the guest moves 1.75 Å", "top, eV": 1.57}]}, "run_times": ["r²SCAN relaxation of the perfect supercell, in our DFT code (96 atoms): 36 s on 16 vCPUs (AMD EPYC).", "r²SCAN single points at the full cutoff, on the fine mesh with a search for lower electronic states, and on the coarse mesh, in our DFT code, 8 runs (96 to 97 atoms): 35 to 96 s each on one H100.", "single points in PBEsol, RPBE, optB86b-vdW, in our DFT code, 2 runs (96 to 97 atoms): 9 to 37 s each on one H100.", "relaxations of a reference crystal or molecule in each functional, in our DFT code, 8 runs (1 to 8 atoms): 11 to 162 s each on 8 vCPUs (AMD EPYC, AMD EPYC 9755, Intel Xeon).", "a search for forms and paths with the learned potential PET-OMat-S 1.0, which only proposes structures, 2 runs (97 atoms): 944 to 1,322 s each on 8 vCPUs (AMD EPYC).", "a stretch of the search for the lowest path, which is many r²SCAN relaxations and elastic bands, in our DFT code (97 atoms): 383 s on one H100."]}